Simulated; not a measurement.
{"material": "P-3m1 Bi₄GeTe₇(0001) on Fm-3m MnS(100)", "family": "junctions of semiconductors and insulators", "design": {"substrate": "MnS", "film": "Bi4GeTe7", "fit": 1}, "method": "Our DFT code. r²SCAN+rVV10 with PAW at 480 eV and a dipole correction, on two stoichiometric slabs that meet at one interface, in vacuum. A metal's slab is about 12 Å thick, and another's about 18 to 22 Å, or less in the densest crystals. The learned potential PET-MAD, with D3, thins the strained film, relaxes each slab's far face, and searches the placings of a few stored endings. It moves a magnetic metal, and some other magnets, only as a whole, and those thin as a usual metal does. For up to three pairs of endings, DFT then relaxes up to 6 Å on each side of the interface, with the rest of the film rigid, and the same atoms of each slab alone. The values are those of the pair with the highest work of separation less the cost of its two cuts, which is the potential's less what the bare slabs gain in DFT. Band edges are the unstrained bulk crystals' in HSE06, plus spin–orbit shifts from r²SCAN in VASP where an element is as heavy as Cu (in a magnet, only with Se, Br, Te or I). They are lined up by the atoms' potentials in each slab's middle, and followed to the interface along any field there. Where a metal's carriers enter r²SCAN's own bands, they are read just behind the relaxed atoms. The crystals were relaxed once beforehand in VASP's r²SCAN+rVV10, and PET-MAD ranked their faces.", "check_against_measurements": {"summary": "The valence offsets were compared with published measurements on 103 pairs, whatever face was measured, and the conduction offsets on 40, many of them derived from measured gaps. They were 0.91 and 0.93 eV off (root mean square). Half of the valence offsets were within 0.38 eV, but 19 missed by over 1 eV, and the worst by 3.9 eV. Sorted afterwards, those with a face that is said to be made neutral by a partly filled plane, or with a warning of a field, did no better than predicting no change, and those with a gap of over 6 eV were about 1.2 eV off. The work and the dipole are unchecked. About a fifth of the library was added after this comparison: most of its magnets, ordered alloys and semimetals, every crystal of over 24 atoms, and those with Pr, Nd or a noble gas.", "properties": {"valence offset": {"bar": "missed, with a mean error in a change of 0.92 eV, against a bar of 0.35 and 1.76 for predicting no change", "least_change_taken_as_resolved": "0.95 eV"}, "conduction offset": {"bar": "missed, with a mean error in a change of 0.70 eV, against a bar of 0.35 and 1.42 for predicting no change", "least_change_taken_as_resolved": "0.95 eV"}}}, "known_limit": "Our DFT code often warns that a k-mesh, which is shifted off Γ, lacks the crystal's symmetry. For 107 bulk crystals with that warning, the HSE06 gaps were within 0.1 eV of VASP's. Its effect on the slabs is untested.", "no_result": "The band edges of bulk Bi₄GeTe₇ couldn't be calculated, so no DFT was run on the interface. The electrons did not reach self-consistency.", "run_times": ["structure search with the learned potential PET-MAD and D3 (196 atoms): 146 s on 16 vCPUs (Intel Xeon).", "r²SCAN+rVV10 potentials and edges of a bulk crystal in our DFT code, 2 runs (4 to 12 atoms): 7 to 8 s each on 16 vCPUs (AMD EPYC).", "HSE06 band edges of a bulk crystal in our DFT code, 2 runs (4 to 12 atoms): 10 to 29 s each on 16 vCPUs (AMD EPYC, Intel Xeon).", "a step, with no result: 416 s on 16 vCPUs (AMD EPYC)."]}